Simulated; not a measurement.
{"property": "nucleation of a metal on a surface: a small cluster", "metal": "Ag", "atoms": 2, "substrate": "bare C54-TiSi₂(001)", "series": ["Ag clusters on bare C54-TiSi₂(001), by the number of atoms", "Clusters of 2 atoms on bare C54-TiSi₂(001), by the metal", "Clusters of 2 Ag atoms, by the substrate"], "slab": "The slab was cut from the bulk crystal, with 4 atomic layers. The lowest 2 are held at the bulk's places. Its cell has 96 atoms. This four-layer slab takes a slight (2×1) distortion, which is calculated and not a measured one. This clean face is only metastable. ", "method": "Plane-wave PAW DFT, with a dipole correction, a 3×3 k-mesh and 0.15 eV of Gaussian smearing, from which the energies are extrapolated to none. r²SCAN+rVV10 (cutoff 450 eV) chose the structures. RPBE (420 eV) and PBEsol (420 eV) relaxed those again wherever they give a value, with no wider search. All are on r²SCAN+rVV10's lattice. In the DFT code each final energy had a search for lower electronic states with collinear spins, which doesn't try every magnetic order. There is no spin–orbit, zero-point or thermal term, and no vibrations were calculated. The free atom is in each method's lowest state, which needn't be the real atom's.", "search": "The learned potentials PET-MAD-S v1.6.0 and PET-OMat-S v1.0.0 (with D3) and a third one relaxed 486 random, grown and altered starts, some of them as deep as the lone adatom, and any that split or came within 4.3 Å of its periodic image was dropped. r²SCAN+rVV10 at 450 eV on a 2×2 k-mesh shifted off Γ began to relax 12 of their low structures, and went on with 3, of which 2 had the full settings. A potential also chose some of the relaxations' steps, but every structure here ends on DFT's own forces (at most 0.06 eV/Å, or 0.08 in the other relaxed methods). The lone adatom was relaxed from a structure that another search had found.", "definitions": "On the learned potentials most of this metal's clusters break bonds of this surface, so flat and heaped ones aren't compared. The energies are of the lowest structure that was met by relaxing clusters onto the surface, and include any reaction, so the binding against free atoms is only a lower bound. A positive binding is a gain.", "known_errors": "This method missed our own marks against measurements. In r²SCAN+rVV10, dimers' binding on metals had a median error of 47% (0.09 eV; always guessing the measured median gives 34%), too strong in 6 of 14, with the right sign in 10 of 11 changes over 0.1 eV. Lone atoms' binding, nearly all on metals, had a median error of 26% (0.53 eV; always guessing the measured median gives 15%), too strong in 21 of 26, with the right sign in 48 of 62 changes over 0.1 eV. Whether the flat cluster of six is the lower gave the observed wetting in 50 of 59 pairs, and wrongly said 'wets' in 9 and 'does not wet' in 0, while guessing that metals alone are wetted gets 50. No nitride, silica or passivated face was among these. A search of twice the effort from another seed, on 5 random pairs of this sort, ended over 0.1 eV lower for 3 of 10 structures and as much higher for 1 (by at most 0.6 eV, or 4% of that one's binding against free atoms).", "doubts": ["Some of these results are doubtful; see the notes after them."], "energies_eV": {"binding per atom, against lone adatoms": {"r²SCAN+rVV10": 0.09, "RPBE": 0.11, "PBEsol": 0.13}, "energy per atom over the bulk metal": {"r²SCAN+rVV10": -0.14, "RPBE": -0.11, "PBEsol": -0.08}, "binding per atom, against free atoms": {"r²SCAN+rVV10": 3.31, "RPBE": 2.12, "PBEsol": 3.17}}, "agreement_on_the_sign": {"binding per atom, against lone adatoms": "all 3 methods agree"}, "structures_in_r²SCAN+rVV10": {"surface_cell_ang": [[12.55, 0.0], [-1.76, 12.49]], "lowest": {"shape": "a line", "distances_between_neighbours_ang": [2.7], "each_atom's_nearest_in_the_slab_ang": ["Si 2.61, Si 2.64, Ti 2.82, Ti 2.88, Ti 2.91, Si 2.96", "Si 2.61, Si 2.64, Ti 2.82, Ti 2.88, Ti 2.91, Si 2.96"], "heights_over_the_clean_slab's_highest_atom_but_H_ang": [0.43, 0.43], "slab_bonds_parted": {"Si–Si": 8, "Si–Ti": 8}, "largest_move_of_a_slab_atom_but_H_ang": 2.34, "bader_charge_e": -0.88, "atoms'_Hirshfeld_moments_muB": [0.0, 0.0], "moment_of_the_cell_muB": 0.0, "work_function_eV": 4.28, "binding_within_the_cluster_lifted_off_and_frozen_eV": 1.69, "binding_of_that_frozen_cluster_to_the_slab_eV": 4.93, "distance_to_its_periodic_image_ang": 9.9, "atoms_from_its_middle_ang": ["Ag -0.36 1.30 0.00", "Ag 0.36 -1.30 0.00"], "nearest_slab_atoms_ang": ["Si -2.84 1.93 -0.51", "Si 2.84 -1.93 -0.51", "Si 1.43 3.19 -0.48", "Si -1.43 -3.19 -0.48", "Ti -1.19 3.93 -0.58", "Ti 1.19 -3.93 -0.58", "Ti -2.44 -0.77 -0.44", "Ti 2.44 0.77 -0.44", "Ti 0.00 0.00 -2.58", "Si -0.83 2.56 -2.64", "Si 0.83 -2.56 -2.64"]}}, "lone_adatom": {"binding_against_the_free_atom_eV": {"r²SCAN+rVV10": 3.22, "RPBE": 2.01, "PBEsol": 3.04}, "in_r²SCAN+rVV10": {"each_atom's_nearest_in_the_slab_ang": ["Si 2.62, Si 2.69, Si 2.76, Ti 2.89, Si 2.98, Ti 2.99"], "heights_over_the_clean_slab's_highest_atom_but_H_ang": [0.44], "slab_bonds_parted": {"Si–Si": 4, "Si–Ti": 4}, "largest_move_of_a_slab_atom_but_H_ang": 2.8, "bader_charge_e": -0.26, "atoms'_Hirshfeld_moments_muB": [0.0], "moment_of_the_cell_muB": 0.0, "work_function_eV": 4.03}}, "free_atom's_unpaired_electrons": {"r²SCAN+rVV10": 1.0, "RPBE": 1.0, "PBEsol": 1.0}, "bulk_metal_cohesive_energy_eV": {"r²SCAN+rVV10": 3.17, "RPBE": 2.02, "PBEsol": 3.09}, "clean_slab_in_r²SCAN+rVV10": {"work_function_eV": 3.84}, "notes_on_the_results": {"doubts": ["Under the lone adatom, a slab atom over 4.5 Å away moved by 0.5 Å, so its energy may include a change of the surface itself.", "On the learned potentials, bonds of the slab parted under 81% of the clusters of four that were let down on it. Such structures are many, so a lower one may well have been missed, for the lone adatom too."]}, "run_times": ["relaxations with a learned potential, and not DFT, 3 runs (97 to 98 atoms): 5 to 7 s each on one shared H100.", "search for a cluster's structures on the learned potential PET-MAD-S v1.6.0, 2 runs (97 to 98 atoms): 199 to 891 s each on 8 vCPUs (AMD EPYC, Intel Xeon).", "search for a cluster's structures on the learned potential PET-OMat-S v1.0.0, 2 runs (97 to 98 atoms): 230 to 330 s each on 8 vCPUs (AMD EPYC).", "r²SCAN+rVV10 points of a first look at a cluster, in the DFT code, 11 runs (97 to 98 atoms): 11 to 14 s each on one H100.", "r²SCAN+rVV10 points of a first look at a cluster (first steps chosen on PET-MAD-S v1.6.0, corrected to them), in the DFT code, 4 runs (97 to 98 atoms): 21 to 31 s each on one H100.", "r²SCAN+rVV10 points of a first look at a cluster (first steps chosen on PET-OMat-S v1.0.0, corrected to them), in the DFT code, 5 runs (97 to 98 atoms): 17 to 24 s each on one H100.", "r²SCAN+rVV10 points that relax a cluster (first steps chosen on PET-MAD-S v1.6.0, corrected to them), in the DFT code, 3 runs (97 to 98 atoms): 20 to 42 s each on one H100.", "r²SCAN+rVV10 points that relax a cluster, with the search for lower states (first steps chosen on PET-MAD-S v1.6.0, corrected to them), in the DFT code, 3 runs (97 to 98 atoms): 61 to 76 s each on one H100.", "search for a cluster's structures at the lone adatom's depth, on the learned potential PET-MAD-S v1.6.0 (98 atoms): 220 s on 16 vCPUs (AMD EPYC).", "search for a cluster's structures at the lone adatom's depth, on the learned potential PET-OMat-S v1.0.0 (98 atoms): 164 s on 16 vCPUs (AMD EPYC).", "r²SCAN+rVV10 points that relax a cluster (first steps chosen on PET-OMat-S v1.0.0, corrected to them), in the DFT code (98 atoms): 26 s on one H100.", "RPBE points that relax a cluster, with the search for lower states (first steps chosen on PET-MAD-S v1.6.0, corrected to them), in the DFT code, 2 runs (97 to 98 atoms): 38 to 77 s each on one H100.", "PBEsol points that relax a cluster, with the search for lower states (first steps chosen on PET-MAD-S v1.6.0, corrected to them), in the DFT code, 2 runs (97 to 98 atoms): 31 to 40 s each on one H100.", "r²SCAN+rVV10 single points of a cluster lifted off its slab, with the search for lower states, in the DFT code (2 atoms): 13 s on one H100.", "r²SCAN+rVV10 relaxation of a clean slab (96 atoms): 940 s on 16 vCPUs (AMD EPYC).", "test of whether clusters break a slab's bonds, on the learned potential PET-MAD-S v1.6.0 (100 atoms): 148 s on 4 vCPUs (Intel Xeon).", "test of whether clusters break a slab's bonds, on the learned potential PET-OMat-S v1.0.0 (100 atoms): 69 s on 4 vCPUs (Intel Xeon).", "drawing of a cluster's random starts, 5 runs (97 to 99 atoms): 2 to 4 s each on 4 vCPUs (AMD EPYC, Intel Xeon).", "RPBE relaxation of a clean slab, 2 runs (96 atoms): 62 to 275 s each on 16 vCPUs (AMD EPYC).", "PBEsol relaxation of a clean slab, 2 runs (96 atoms): 104 to 673 s each on 16 vCPUs (Intel Xeon).", "r²SCAN+rVV10 points that relax a cluster, with the search for lower states, in the DFT code (97 atoms): 42 s on one H100.", "RPBE points that relax a cluster, with the search for lower states, in the DFT code (97 atoms): 32 s on one H100.", "PBEsol points that relax a cluster, with the search for lower states, in the DFT code (97 atoms): 38 s on one H100.", "r²SCAN+rVV10 single point of a clean slab, with the search for lower states, in the DFT code (96 atoms): 732 s on 16 vCPUs (AMD EPYC).", "r²SCAN+rVV10 states of a free atom in the DFT code (1 atoms): 28 s on 8 vCPUs (AMD EPYC).", "r²SCAN+rVV10 relaxation of a bulk metal in the DFT code (1 atoms): 8 s on 8 vCPUs (AMD EPYC).", "RPBE single point of a clean slab, with the search for lower states, in the DFT code (96 atoms): 512 s on 16 vCPUs (AMD EPYC).", "RPBE states of a free atom in the DFT code (1 atoms): 10 s on 8 vCPUs (AMD EPYC).", "RPBE relaxation of a bulk metal in the DFT code (1 atoms): 8 s on 8 vCPUs (AMD EPYC).", "PBEsol single point of a clean slab, with the search for lower states, in the DFT code (96 atoms): 414 s on 16 vCPUs (Intel Xeon).", "PBEsol states of a free atom in the DFT code (1 atoms): 9 s on 8 vCPUs (AMD EPYC).", "PBEsol relaxation of a bulk metal in the DFT code (1 atoms): 8 s on 8 vCPUs (AMD EPYC)."]}